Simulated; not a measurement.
{"formula": "Zr5In3Se", "space_group": "P6_3/mcm", "property": "Bader charges", "method": {"name": "r²SCAN, with Bader's analysis of the density", "program": "our DFT code", "known_error": "In our tests on over 100 crystals, our DFT code's and VASP's mean charges of an element differed by 0.01 e in the median, and by about 0.3 e at most, in perchlorates, where our DFT code's match a calculation with all the electrons."}, "notes": ["Sites are numbered by element in the order of the structure's list, and are given only where an element's atoms differ by 0.05 e or more.", "A Bader charge is not an oxidation state: in a salt it's usually smaller, and in an alloy it also counts how the atoms share the space.", "Our own script averages the atoms' charges, and gives any maximum of the density on a bond between two like atoms of a non-metal or metalloid to those atoms.", "Electrons between the atoms, as in an electride, count as an atom's unless the density has a maximum there."], "values": {"mean_charges_e": {"Zr": 1.18, "In": -1.49, "Se": -1.4}, "charges_of_unlike_sites_e": {"Zr1": 1.01, "Zr2": 1.29}, "mean_basin_volumes_Å3": {"Zr": 17.6, "In": 29.2, "Se": 22.2}}, "structure": {"cell": {"a": 8.625, "c": 6.146}, "sites": [["Zr", "4d", "1/3", "2/3", 0], ["Zr", "6g", 0.2565, 0, 0.25], ["In", "6g", 0.6041, 0, 0.25], ["Se", "2b", 0, 0, 0]], "relaxed_in": "r²SCAN", "starting_structure": "a guess, made by putting other elements into another crystal's structure, and relaxing or resizing it with learned potentials"}, "ground_state": {"method": "r²SCAN", "program": "our DFT code", "energy_above_hull_meV_per_atom": 0, "magnetic_order": "none"}, "run_times": {"this_property": ["Our DFT code, r²SCAN single point with Bader charges (18 atoms, 288 k-points): 16 s on 16 vCPUs (AMD EPYC)."]}}